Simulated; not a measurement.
{"material": "Fm-3m TiC(100) on P4₁2₁2 SiO₂(001)", "family": "metals on semiconductors and insulators", "design": {"substrate": "SiO2 P4_12_12", "film": "TiC", "fit": 1}, "method": "One abrupt interface between two stoichiometric slabs in vacuum, at 0 K, with the film strained to the substrate. Indices are on the axes of each space group's standard setting. Each crystal was relaxed beforehand in r²SCAN+rVV10 in VASP. The learned potential PET-MAD ranked its faces and endings, and with D3 chose the arrangement, and but for magnetic metals and some other magnets set the film's thinning and inner displacements and each slab's far face, which DFT holds as they are. r²SCAN+rVV10 in our DFT code (PAW, 480 eV, dipole correction) relaxed up to 6 Å on each side of the interface, and the same atoms of each slab alone, for up to three pairs of endings. The values are those of the pair with the highest work of separation less the cost of its two cuts, which is the potential's less what the bare slabs gain in DFT. That pair's bare substrate is then looked up in a table, made once beforehand, of the slabs that this library's calculations relaxed for the same cut of that face. The lowest in the same cell and on the same k-mesh is taken, unless one on another mesh, or in a smaller cell that tiles this one, is clearly lower. Any with more paired anions is passed over. The table's slab is run as it stands, in this cell and on this k-mesh, and here it's 0.98 J/m² lower than the search's own. So the work of separation, the substrate's bare levels and the dipole are that slab's. The bare film is the search's own, and may not be its lowest. The field that carries the joined cell's band edges to the interface is still fitted with the search's own slab. Band edges are those of the unstrained bulk crystals in HSE06, plus any spin–orbit shift, lined up by the atoms' potentials in each slab's middle, and followed to the interface along any field there.", "check_against_measurements": {"summary": "The barriers were compared with published measurements on 249 pairs, whatever face was measured and with a pair's two barriers related by its measured gap, and were 0.45 eV off for electrons and 0.53 for holes (root mean square), with the largest misses on wide gaps. Their differences between two substrates under one metal beat predicting none, though for electrons only narrowly without the gaps of over 5 eV, but those between two metals on one substrate didn't: they were 0.44 eV off against 0.38, though 70% of those measured at 0.2 eV or more had the right sign. The works were compared with those of 62 pairs, mostly from liquid drops on ceramics or glass and then raised by 28% (the median by which the solid metals' calculated surface energies exceed their liquids' measured surface tensions), and were 0.76 J/m² too high on average, most of all on nitrides, SiC and diamond, and their differences were worse than predicting none (1.04 against 0.54 J/m²). The dipole is unchecked. Where two metals' barriers were calculated to differ by 0.65 eV or more, the measured difference was typically a third of that, so a ranking of metals is the calculation's, and may not hold in real contacts. The 25 electron barriers that were calculated at 0.6 eV or less, with 1.5 eV or more for holes, were 0.5 eV too low on average. About a fifth of the library was added after this comparison: most of its magnets, ordered alloys and semimetals, every crystal of over 24 atoms, and those with Pr, Nd or a noble gas. Eleven electron barriers with those metals, seven of them Cr's, were then 0.77 eV off, or 0.43 without Cr on BN, which was 2.2 eV too low. Three more were stopped unfinished.", "properties": {"electron barrier": {"bar": "missed, with an error in a change of substrate of 0.63 eV, against a bar of 0.40 and 1.31 for predicting no change", "least_change_taken_as_resolved": "0.65 eV"}, "hole barrier": {"bar": "missed, with an error in a change of substrate of 0.80 eV, against a bar of 0.40 and 1.71 for predicting no change", "least_change_taken_as_resolved": "0.8 eV"}}, "failed": {"a barrier's change between two metals on one substrate": "an error of 0.44 eV, against a bar of 0.40 and 0.38 for predicting no change", "work of separation": "an error in a change of 1.04 J/m², against a bar of 0.45 and 0.54 for predicting no change"}}, "known_limit": "Against measurements of liquid metals on crystals with a gap, this method's works of separation did worse than predicting no change. They are those of ideal, clean faces, and can be many times the measured ones, above all on diamond, SiC and nitrides.", "warnings": ["Nothing tests how far the two crystals would react in time, or whether this interface could be grown. Other faces, endings or oxygen contents can give very different values."], "caution": "Some of these results are doubtful; see the notes after them.", "substrate": {"formula": "SiO2", "space_group": "P4_12_12", "lattice_lengths_A": [4.954, 4.954, 6.855], "face": "(001)", "cells_in_the_ending": 1, "outer_planes_before_relaxing": "O, Si at 1.3 Å, O at 1.7 Å, O at 2.5 Å", "on_the_relaxed_bare_face": "each element's outermost atom lies at a depth of 0.0 Å for O and 1.2 Å for Si", "hse06_gap_eV": 7.56, "r2scan_rvv10_gap_without_spin_orbit_coupling_eV": 6.27, "spin_orbit_coupling_included": false, "bare_ionisation_energy_eV": 9.43, "bare_electron_affinity_eV": 1.87}, "film": {"formula": "TiC", "space_group": "Fm-3m", "lattice_lengths_A": [4.326, 4.326, 4.326], "face": "(100)", "cells_in_the_ending": 1, "outer_planes_before_relaxing": "TiC, TiC at 2.2 Å", "on_the_relaxed_bare_face": "each element's outermost atom lies at a depth of 0.0 Å for C and 0.1 Å for Ti", "note": "The lattice lengths are the unstrained crystal's, and the bare levels the strained film's.", "bare_work_function_eV": 4.66}, "fit": "5 cells of TiC(100) on 2 of SiO₂(001), with [031] along [110], in 49.1 Å² and 126 atoms; the film is strained by +2.4% and +2.4% in the plane and −0.9% along its normal", "values": {"electron_barrier_eV": 3.73, "hole_barrier_eV": 3.83, "work_of_separation_J_per_m2": 0.6, "shortest_distance_across_A": 1.84, "interface_dipole_eV": -0.94}, "standard_errors": {}, "definitions": {"electron_barrier_eV": "The substrate's conduction edge less the Fermi level.", "hole_barrier_eV": "The Fermi level less the substrate's valence edge.", "work_of_separation_J_per_m2": "The energy to part the interface into two relaxed slabs, with the film still strained.", "shortest_distance_across_A": "The shortest distance between an atom of the substrate and one of the film.", "interface_dipole_eV": "How far joining raises the film's levels against the substrate's, from where a common vacuum level puts them."}, "search": ["the learned potential PET-MAD, with D3's dispersion, relaxed 32 placings of 2 pairs of endings, and has a work of separation of 1.76 J/m² for this one, against its own bare slabs", "SiO₂ ends, before relaxing and in one cell of its face, in O, Si at 1.3 Å, O at 1.7 Å, O at 2.5 Å", "TiC ends, before relaxing and in one cell of its face, in TiC, TiC at 2.2 Å"], "other_endings": ["with SiO₂ ending in O, Si at 0.4 Å, O at 0.9 Å, O at 1.7 Å, the search's own cells rank 0.25 J/m² behind in the same DFT, and that pair was taken no further"], "bonding": "shortest distance across 1.84 Å (Ti–O, the film's atom first); contacts within 1.17 times their covalent radii and 0.7 Å of both atoms' shortest: Ti–O 4.1 per nm² at 1.84–2.39 Å, C–Si 2.0 per nm² at 1.86 Å", "structure": {"cell_A": [[4.954, 4.954, 0.0], [-4.954, 4.954, 0.0], [0.0, 0.0, 44.8]], "symbols": "O Si O O Si O O Si O O Si O O Si O O Si O O Si O O Si O O Si O O Si O O Si O O Si O O Si O O Si O O Si O O Si O O Si O O Si O O Si O O Si O O Si O O Si O Ti C Ti C Ti C Ti C Ti C Ti C Ti C Ti C Ti C Ti C Ti C Ti C Ti C Ti C Ti C Ti C Ti C Ti C Ti C Ti C Ti C Ti C Ti C Ti C Ti C Ti C Ti C Ti C Ti C Ti C", "substrate_atoms": 66, "positions_from_the_learned_potential_A": [[-1.91, 6.25, 6.94], [-3.05, 5.9, 7.87], [1.26, 4.46, 8.17], [1.22, 1.94, 8.94], [1.5, 3.45, 9.42], [3.04, 3.63, 9.89], [0.56, 3.79, 10.68], [3.99, 3.99, 11.14], [-1.18, 5.52, 11.59], [-1.3, 8.0, 12.41], [-1.51, 6.47, 12.86], [-3.05, 6.26, 13.31], [-0.57, 6.13, 14.12], [0.96, 0.96, 14.57], [1.17, 4.38, 15.02], [1.3, 1.91, 15.84], [1.51, 3.44, 16.29], [3.05, 3.65, 16.74], [0.57, 3.78, 17.55], [3.99, 3.99, 18.0], [-1.17, 5.52, 18.45], [-1.3, 8.0, 19.26], [-1.51, 6.47, 19.71], [-3.0, 6.11, 20.27], [-0.5, 6.08, 20.97], [0.87, 0.95, 21.48], [1.67, 4.46, 21.76], [1.27, 1.96, 22.67], [1.57, 3.49, 23.06], [2.88, 3.4, 24.02], [0.39, 4.19, 23.87], [-1.04, 7.67, 25.08], [-0.95, 6.0, 24.95], [3.04, 6.25, 6.94], [1.91, 5.9, 7.87], [-3.69, 4.46, 8.17], [1.22, 6.89, 8.94], [-3.45, 3.45, 9.42], [-1.91, 3.63, 9.89], [0.56, 8.74, 10.68], [-0.97, 3.99, 11.14], [3.77, 5.52, 11.59], [-1.3, 3.05, 12.41], [-1.51, 1.51, 12.86], [1.91, 6.26, 13.31], [-0.57, 1.17, 14.12], [0.96, 5.92, 14.57], [-3.78, 4.38, 15.02], [1.3, 6.86, 15.84], [-3.44, 3.44, 16.29], [-1.91, 3.65, 16.74], [0.57, 8.73, 17.55], [-0.96, 3.99, 18.0], [3.78, 5.52, 18.45], [-1.3, 3.05, 19.26], [-1.51, 1.51, 19.71], [1.88, 6.34, 20.06], [-0.61, 1.32, 21.0], [1.07, 5.94, 21.39], [-4.36, 4.39, 22.02], [1.39, 6.94, 22.64], [1.28, 8.46, 23.19], [-2.28, 4.35, 23.3], [0.42, 8.36, 24.6], [-1.09, 4.43, 24.39], [-1.46, 3.18, 25.3], [1.56, 6.88, 37.76], [0.57, 8.86, 37.86], [0.58, 8.86, 35.7], [1.56, 6.88, 35.71], [1.57, 6.88, 33.57], [0.58, 8.86, 33.58], [0.58, 8.86, 31.43], [1.56, 6.87, 31.44], [1.57, 6.89, 29.31], [0.56, 8.84, 29.27], [0.64, 8.93, 27.17], [1.55, 6.82, 27.18], [-0.42, 0.93, 37.76], [-1.41, 2.91, 37.86], [-1.41, 2.91, 35.7], [-0.42, 0.93, 35.71], [-0.42, 0.93, 33.57], [-1.41, 2.91, 33.58], [-1.41, 2.92, 31.44], [-0.41, 0.93, 31.43], [-0.43, 0.94, 29.32], [-1.41, 2.91, 29.33], [-1.42, 2.86, 27.1], [-0.4, 0.93, 27.17], [0.57, 3.9, 37.76], [-0.42, 5.88, 37.86], [-0.42, 5.89, 35.7], [0.57, 3.9, 35.71], [0.57, 3.91, 33.57], [-0.42, 5.88, 33.58], [-0.41, 5.89, 31.44], [0.58, 3.91, 31.44], [0.55, 3.9, 29.31], [-0.43, 5.9, 29.28], [-0.36, 5.83, 27.21], [0.6, 3.94, 27.2], [-1.41, 7.87, 37.76], [2.56, 4.89, 37.86], [2.56, 4.9, 35.7], [-1.41, 7.87, 35.71], [-1.41, 7.87, 33.57], [2.56, 4.89, 33.58], [2.55, 4.9, 31.43], [-1.41, 7.87, 31.41], [-1.39, 7.87, 29.31], [2.57, 4.88, 29.28], [2.53, 4.93, 27.24], [-1.4, 7.9, 26.88], [-2.4, 4.9, 37.76], [1.56, 1.92, 37.86], [1.57, 1.92, 35.7], [-2.4, 4.89, 35.71], [-2.4, 4.9, 33.57], [1.57, 1.92, 33.58], [1.57, 1.92, 31.43], [-2.41, 4.9, 31.44], [-2.39, 4.88, 29.3], [1.57, 1.94, 29.29], [1.53, 1.91, 27.25], [-2.48, 4.94, 27.22]], "relaxed_positions_A": [[-1.91, 6.25, 6.94], [-3.05, 5.9, 7.87], [1.26, 4.46, 8.17], [1.22, 1.94, 8.94], [1.5, 3.45, 9.42], [3.04, 3.63, 9.89], [0.56, 3.79, 10.68], [3.99, 3.99, 11.14], [-1.18, 5.52, 11.59], [-1.3, 8.0, 12.41], [-1.51, 6.47, 12.86], [-3.05, 6.26, 13.31], [-0.57, 6.13, 14.12], [0.96, 0.96, 14.57], [1.17, 4.38, 15.02], [1.3, 1.91, 15.84], [1.51, 3.44, 16.29], [3.05, 3.65, 16.74], [0.57, 3.78, 17.55], [3.99, 3.99, 18.0], [-1.17, 5.52, 18.45], [-1.3, 8.0, 19.26], [-1.51, 6.47, 19.71], [-3.01, 6.12, 20.26], [-0.5, 6.07, 20.96], [0.87, 0.94, 21.47], [1.65, 4.43, 21.73], [1.26, 1.94, 22.67], [1.56, 3.48, 23.05], [2.86, 3.4, 24.01], [0.38, 4.18, 23.84], [-1.04, 7.67, 25.06], [-0.98, 6.0, 24.93], [3.04, 6.25, 6.94], [1.91, 5.9, 7.87], [-3.69, 4.46, 8.17], [1.22, 6.89, 8.94], [-3.45, 3.45, 9.42], [-1.91, 3.63, 9.89], [0.56, 8.74, 10.68], [-0.97, 3.99, 11.14], [3.77, 5.52, 11.59], [-1.3, 3.05, 12.41], [-1.51, 1.51, 12.86], [1.91, 6.26, 13.31], [-0.57, 1.17, 14.12], [0.96, 5.92, 14.57], [-3.78, 4.38, 15.02], [1.3, 6.86, 15.84], [-3.44, 3.44, 16.29], [-1.91, 3.65, 16.74], [0.57, 8.73, 17.55], [-0.96, 3.99, 18.0], [3.78, 5.52, 18.45], [-1.3, 3.05, 19.26], [-1.51, 1.51, 19.71], [1.88, 6.33, 20.04], [-0.62, 1.31, 21.0], [1.07, 5.92, 21.37], [-4.34, 4.37, 21.98], [1.4, 6.91, 22.62], [1.28, 8.43, 23.15], [-2.28, 4.32, 23.28], [0.41, 8.34, 24.56], [-1.1, 4.44, 24.38], [-1.45, 3.22, 25.33], [1.58, 6.89, 37.78], [0.59, 8.87, 37.87], [0.59, 8.87, 35.72], [1.58, 6.89, 35.73], [1.58, 6.89, 33.59], [0.59, 8.87, 33.6], [0.59, 8.88, 31.45], [1.58, 6.88, 31.45], [1.58, 6.91, 29.32], [0.57, 8.86, 29.29], [0.62, 8.93, 27.21], [1.57, 6.83, 27.21], [-0.4, 0.94, 37.78], [-1.4, 2.92, 37.87], [-1.39, 2.93, 35.72], [-0.41, 0.94, 35.73], [-0.4, 0.94, 33.59], [-1.39, 2.92, 33.6], [-1.4, 2.93, 31.45], [-0.39, 0.94, 31.45], [-0.43, 0.95, 29.33], [-1.4, 2.93, 29.35], [-1.4, 2.88, 27.14], [-0.38, 0.95, 27.19], [0.59, 3.92, 37.78], [-0.4, 5.9, 37.87], [-0.4, 5.9, 35.72], [0.58, 3.91, 35.73], [0.59, 3.92, 33.59], [-0.4, 5.9, 33.6], [-0.39, 5.9, 31.45], [0.59, 3.93, 31.45], [0.58, 3.9, 29.32], [-0.42, 5.91, 29.29], [-0.35, 5.87, 27.22], [0.62, 3.95, 27.22], [-1.4, 7.88, 37.78], [2.57, 4.91, 37.87], [2.57, 4.91, 35.72], [-1.4, 7.88, 35.73], [-1.4, 7.88, 33.59], [2.57, 4.9, 33.6], [2.56, 4.91, 31.45], [-1.4, 7.88, 31.42], [-1.38, 7.88, 29.34], [2.59, 4.89, 29.29], [2.54, 4.92, 27.25], [-1.38, 7.91, 26.88], [-2.39, 4.91, 37.78], [1.58, 1.93, 37.87], [1.58, 1.94, 35.72], [-2.39, 4.91, 35.73], [-2.39, 4.91, 33.59], [1.58, 1.93, 33.6], [1.58, 1.92, 31.45], [-2.4, 4.91, 31.46], [-2.36, 4.9, 29.31], [1.59, 1.95, 29.3], [1.55, 1.91, 27.27], [-2.47, 4.95, 27.25]], "largest_force_eV_per_A": 0.029}, "notes_on_the_results": {"warnings": ["The joined cell has rearranged, moving an atom of O in SiO₂ by 2.3 Å, and another search could end elsewhere.", "Alone, the slab of SiO₂ has rearranged, moving an atom of O by 2.6 Å. Its bare levels are that slab's, and the work is measured against it.", "The method joins the film to the table's slab again only where under 0.5 J/m² of work is left, so this joined cell is the search's own, and may not be the lowest. A lower one would have a higher work, and could have another line-up and dipole.", "The comparison with measurements had each search's own bare slabs and joined cell, so it doesn't test a work that is found this way."]}, "run_times": ["structure search with the learned potential PET-MAD and D3 (126 atoms): 343 s on 16 vCPUs (AMD EPYC).", "r²SCAN+rVV10 potentials and edges of a bulk crystal in our DFT code (12 atoms): 4 s on 16 vCPUs (AMD EPYC).", "HSE06 band edges of a bulk crystal in our DFT code (12 atoms): 8 s on 16 vCPUs (AMD EPYC).", "r²SCAN+rVV10 relaxation of a slab in our DFT code, 5 runs (60 to 126 atoms): 27 to 210 s each on 16 vCPUs (Intel Xeon).", "r²SCAN+rVV10 single point of a slab in our DFT code, 5 runs (60 to 126 atoms): 50 to 596 s each on 16 vCPUs (AMD EPYC, Intel Xeon).", "r²SCAN+rVV10 single point of the table's slab in our DFT code (66 atoms): 155 s on 16 vCPUs (Intel Xeon).", "HSE06 band edges of SiO₂, at listed points and over the zone, in our DFT code (12 atoms): 13 s on 16 vCPUs (AMD EPYC)."]}